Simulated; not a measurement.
{"material": "Pm-3m LaZn(110) on P4₂/mnm FeGa₃(101)", "family": "metals on semiconductors and insulators", "design": {"substrate": "FeGa3", "film": "LaZn", "fit": 1}, "method": "One abrupt interface between two stoichiometric slabs in vacuum, at 0 K, with the film strained to the substrate. Indices are on the axes of each space group's standard setting. Each crystal was relaxed beforehand in r²SCAN+rVV10 in VASP. The learned potential PET-MAD ranked its faces and endings, and with D3 chose the arrangement, and but for magnetic metals and some other magnets set the film's thinning and inner displacements and each slab's far face, which DFT holds as they are. r²SCAN+rVV10 in our DFT code (PAW, 480 eV, dipole correction) relaxed up to 6 Å on each side of the interface, and the same atoms of each slab alone, for up to three pairs of endings. The values are those of the pair with the highest work of separation less the cost of its two cuts, which is the potential's less what the bare slabs gain in DFT. Band edges are those of the unstrained bulk crystals in HSE06, plus any spin–orbit shift from r²SCAN in VASP, lined up by the atoms' potentials in each slab's middle, and followed to the interface along any field there.", "check_against_measurements": {"summary": "The barriers were compared with published measurements on 249 pairs, whatever face was measured and with a pair's two barriers related by its measured gap, and were 0.45 eV off for electrons and 0.53 for holes (root mean square), with the largest misses on wide gaps. Their differences between two substrates under one metal beat predicting none, though for electrons only narrowly without the gaps of over 5 eV, but those between two metals on one substrate didn't: they were 0.44 eV off against 0.38, though 70% of those measured at 0.2 eV or more had the right sign. The works were compared with those of 62 pairs, mostly from liquid drops on ceramics or glass and then raised by 28% (the median by which the solid metals' calculated surface energies exceed their liquids' measured surface tensions), and were 0.76 J/m² too high on average, most of all on nitrides, SiC and diamond, and their differences were worse than predicting none (1.04 against 0.54 J/m²). The dipole is unchecked. Where two metals' barriers were calculated to differ by 0.65 eV or more, the measured difference was typically a third of that, so a ranking of metals is the calculation's, and may not hold in real contacts. The 25 electron barriers that were calculated at 0.6 eV or less, with 1.5 eV or more for holes, were 0.5 eV too low on average. About a fifth of the library was added after this comparison: most of its magnets, ordered alloys and semimetals, every crystal of over 24 atoms, and those with Pr, Nd or a noble gas. Eleven electron barriers with those metals, seven of them Cr's, were then 0.77 eV off, or 0.43 without Cr on BN, which was 2.2 eV too low. Three more were stopped unfinished.", "properties": {"electron barrier": {"bar": "missed, with an error in a change of substrate of 0.63 eV, against a bar of 0.40 and 1.31 for predicting no change", "least_change_taken_as_resolved": "0.65 eV"}, "hole barrier": {"bar": "missed, with an error in a change of substrate of 0.80 eV, against a bar of 0.40 and 1.71 for predicting no change", "least_change_taken_as_resolved": "0.8 eV"}}, "failed": {"a barrier's change between two metals on one substrate": "an error of 0.44 eV, against a bar of 0.40 and 0.38 for predicting no change", "work of separation": "an error in a change of 1.04 J/m², against a bar of 0.45 and 0.54 for predicting no change"}}, "known_limit": "Against measurements of liquid metals on crystals with a gap, this method's works of separation did worse than predicting no change. They are those of ideal, clean faces, and can be many times the measured ones, above all on diamond, SiC and nitrides.", "warnings": ["Nothing tests how far the two crystals would react in time, or whether this interface could be grown. Other faces, endings or oxygen contents can give very different values."], "caution": "Some of these results are doubtful; see the notes after them.", "substrate": {"formula": "FeGa3", "space_group": "P4_2/mnm", "lattice_lengths_A": [6.168, 6.168, 6.461], "face": "(101)", "cells_in_the_ending": 1, "outer_planes_before_relaxing": "Ga, Ga₂ at 0.5 Å, Fe₂ at 1.5 Å, Ga₂ at 1.9 Å (the cut goes through a plane of Ga₂, and leaves it partly filled, with Ga)", "on_the_relaxed_bare_face": "each element's outermost atom lies at a depth of 0.0 Å for Ga and 2.1 Å for Fe", "hse06_gap_eV": 0.92, "r2scan_rvv10_gap_without_spin_orbit_coupling_eV": 0.58, "spin_orbit_coupling_included": true, "bare_ionisation_energy_eV": 5.03, "bare_electron_affinity_eV": 4.11}, "film": {"formula": "LaZn", "space_group": "Pm-3m", "lattice_lengths_A": [3.736, 3.736, 3.736], "face": "(110)", "cells_in_the_ending": 1, "outer_planes_before_relaxing": "LaZn, LaZn at 2.6 Å", "on_the_relaxed_bare_face": "each element's outermost atom lies at a depth of 0.0 Å for La and 0.4 Å for Zn", "note": "The lattice lengths are the unstrained crystal's, and the bare levels the strained film's.", "bare_work_function_eV": 3.06}, "fit": "3 cells of LaZn(110) on 1 of FeGa₃(101), with [1-11] along [010], in 55.1 Å² and 110 atoms; the film is strained by −2.4% and −4.7% in the plane and +3.6% along its normal", "values": {"electron_barrier_eV": 0.44, "hole_barrier_eV": 0.48, "work_of_separation_J_per_m2": 2.69, "shortest_distance_across_A": 2.38, "interface_dipole_eV": -1.49}, "standard_errors": {}, "definitions": {"electron_barrier_eV": "The substrate's conduction edge less the Fermi level.", "hole_barrier_eV": "The Fermi level less the substrate's valence edge.", "work_of_separation_J_per_m2": "The energy to part the interface into two relaxed slabs, with the film still strained.", "shortest_distance_across_A": "The shortest distance between an atom of the substrate and one of the film.", "interface_dipole_eV": "How far joining raises the film's levels against the substrate's, from where a common vacuum level puts them."}, "search": ["the learned potential PET-MAD, with D3's dispersion, relaxed 48 placings of 3 pairs of endings, and has a work of separation of 2.71 J/m² for this one", "FeGa₃ ends, before relaxing and in one cell of its face, in Ga, Ga₂ at 0.5 Å, Fe₂ at 1.5 Å, Ga₂ at 1.9 Å (the cut goes through a plane of Ga₂, and leaves it partly filled, with Ga)", "LaZn ends, before relaxing and in one cell of its face, in LaZn, LaZn at 2.6 Å"], "other_endings": ["in the same DFT with FeGa₃ ending in Ga, Ga at 0.5 Å, Ga at 1.0 Å, Fe₂ at 2.0 Å (the cut goes through a plane of Ga₂, and leaves it partly filled, with Ga), which ranks 0.33 J/m² behind: electron barrier 0.48 eV, hole barrier 0.45 eV, dipole −1.41 eV and work of separation 2.35 J/m², with a bare ionisation energy of 4.91 eV for FeGa₃ and La–Fe nearest across (its joined cell's furthest atom, of Ga, moved 2.18 Å; less sure, for states deep in a bare slab's gap, a rearranged joined cell and the start of a reaction or of mixing)", "in the same DFT with FeGa₃ ending in Ga, Ga₂ at 0.4 Å, Fe₂ at 0.7 Å, Ga₂ at 1.7 Å (the cut goes through a plane of Ga₂, and leaves it partly filled, with Ga), which ranks 0.35 J/m² behind: electron barrier 0.39 eV, hole barrier 0.53 eV, dipole −1.19 eV and work of separation 2.48 J/m², with a bare ionisation energy of 4.78 eV for FeGa₃ and La–Fe nearest across (its joined cell's furthest atom, of Ga, moved 0.97 Å; less sure, for states deep in a bare slab's gap and a slab that may have changed form)"], "bonding": "shortest distance across 2.38 Å (Zn–Ga, the film's atom first); contacts within 1.17 times their covalent radii and 0.7 Å of both atoms' shortest: Zn–Ga 7.3 per nm² at 2.38–2.68 Å, La–Fe 9.1 per nm² at 2.96–3.66 Å, La–Ga 21.8 per nm² at 3.02–3.76 Å", "structure": {"cell_A": [[6.168, 0.0, 0.0], [0.0, 8.932, 0.0], [0.0, 0.0, 48.0]], "symbols": "Ga Ga Ga Fe Fe Ga Ga Ga Ga Ga Ga Fe Fe Ga Ga Ga Ga Ga Ga Fe Fe Ga Ga Ga Ga Ga Ga Fe Fe Ga Ga Ga Ga Ga Ga Fe Fe Ga Ga Ga Ga Ga Ga Fe Fe Ga Ga Ga Ga Ga Ga Fe Fe Ga Ga Ga Ga Ga Ga Fe Fe Ga Ga Ga Ga Ga Ga Fe Fe Ga Ga Ga Ga Ga Ga Fe Fe Ga Ga Ga La Zn La Zn La Zn La Zn La Zn La Zn La Zn La Zn La Zn La Zn La Zn La Zn La Zn La Zn La Zn", "substrate_atoms": 80, "positions_from_the_learned_potential_A": [[3.17, 2.81, 6.7], [3.97, 5.5, 6.92], [5.2, 1.16, 6.85], [0.87, 0.27, 8.1], [2.16, 4.58, 8.02], [0.86, 2.66, 8.24], [2.05, 7.11, 8.2], [3.06, 0.81, 8.67], [6.16, 5.36, 8.38], [5.24, 7.92, 8.94], [4.06, 3.53, 9.19], [5.2, 1.48, 9.41], [4.04, 5.96, 9.35], [2.05, 4.87, 10.4], [0.94, 0.35, 10.47], [3.09, 7.43, 10.88], [0.0, 2.96, 10.91], [4.03, 1.07, 11.39], [5.23, 5.56, 11.34], [0.97, 4.42, 12.44], [2.12, 8.89, 12.44], [0.96, 6.86, 12.78], [2.13, 2.39, 12.78], [3.08, 5.09, 13.14], [0.0, 0.62, 13.14], [5.21, 3.32, 13.51], [4.04, 7.79, 13.51], [5.2, 5.76, 13.84], [4.05, 1.29, 13.84], [2.13, 0.18, 14.89], [0.96, 4.64, 14.89], [3.08, 2.75, 15.37], [0.0, 7.22, 15.37], [4.04, 5.33, 15.85], [5.21, 0.86, 15.85], [0.97, 8.68, 16.9], [2.12, 4.21, 16.9], [0.96, 2.18, 17.24], [2.13, 6.65, 17.24], [3.08, 0.41, 17.6], [0.0, 4.88, 17.6], [5.21, 7.58, 17.97], [4.04, 3.11, 17.97], [5.2, 1.08, 18.3], [4.05, 5.55, 18.3], [2.13, 4.44, 19.35], [0.96, 8.9, 19.35], [3.08, 7.01, 19.83], [0.0, 2.54, 19.83], [4.04, 0.65, 20.31], [5.21, 5.12, 20.31], [0.97, 4.01, 21.37], [2.12, 8.47, 21.37], [0.96, 6.44, 21.7], [2.13, 1.98, 21.7], [3.08, 4.67, 22.06], [0.0, 0.21, 22.06], [5.21, 2.91, 22.43], [4.04, 7.37, 22.43], [5.2, 5.34, 22.76], [4.05, 0.87, 22.76], [2.12, 8.7, 23.81], [0.97, 4.2, 23.88], [3.08, 2.32, 24.35], [0.01, 6.78, 24.3], [4.08, 4.91, 24.77], [5.17, 0.46, 24.76], [0.91, 8.31, 25.76], [2.17, 3.8, 25.91], [0.85, 1.82, 26.15], [2.21, 6.34, 26.15], [3.0, 0.04, 26.61], [0.11, 4.46, 26.72], [5.11, 7.15, 26.81], [4.19, 2.76, 26.96], [5.15, 0.62, 27.18], [4.1, 5.12, 27.15], [2.13, 4.94, 28.37], [0.82, 8.16, 28.16], [5.2, 1.25, 29.38], [1.17, 2.21, 41.3], [4.26, 2.21, 40.88], [3.21, 3.7, 38.33], [2.18, 0.71, 38.74], [1.15, 2.2, 35.75], [4.23, 2.2, 35.75], [2.84, 3.46, 33.42], [2.4, 0.55, 32.21], [1.99, 1.99, 29.15], [4.13, 2.48, 31.15], [3.23, 8.17, 41.3], [0.14, 8.17, 40.88], [5.26, 0.72, 38.33], [4.24, 6.67, 38.74], [3.2, 8.15, 35.75], [0.12, 8.15, 35.75], [5.47, 0.56, 32.93], [4.28, 6.25, 32.62], [3.55, 7.54, 29.59], [0.57, 8.18, 30.55], [5.28, 5.19, 41.3], [2.2, 5.19, 40.88], [1.15, 6.68, 38.33], [0.12, 3.69, 38.74], [5.26, 5.17, 35.75], [2.17, 5.17, 35.75], [1.21, 6.72, 33.13], [5.96, 3.8, 32.7], [5.35, 4.86, 29.73], [2.22, 4.71, 30.88]], "relaxed_positions_A": [[3.17, 2.81, 6.7], [3.97, 5.5, 6.92], [5.2, 1.16, 6.85], [0.87, 0.27, 8.1], [2.16, 4.58, 8.02], [0.86, 2.66, 8.24], [2.05, 7.11, 8.2], [3.06, 0.81, 8.67], [6.16, 5.36, 8.38], [5.24, 7.92, 8.94], [4.06, 3.53, 9.19], [5.2, 1.48, 9.41], [4.04, 5.96, 9.35], [2.05, 4.87, 10.4], [0.94, 0.35, 10.47], [3.09, 7.43, 10.88], [0.0, 2.96, 10.91], [4.03, 1.07, 11.39], [5.23, 5.56, 11.34], [0.97, 4.42, 12.44], [2.12, 8.89, 12.44], [0.96, 6.86, 12.78], [2.13, 2.39, 12.78], [3.08, 5.09, 13.14], [0.0, 0.62, 13.14], [5.21, 3.32, 13.51], [4.04, 7.79, 13.51], [5.2, 5.76, 13.84], [4.05, 1.29, 13.84], [2.13, 0.18, 14.89], [0.96, 4.64, 14.89], [3.08, 2.75, 15.37], [0.0, 7.22, 15.37], [4.04, 5.33, 15.85], [5.21, 0.86, 15.85], [0.97, 8.68, 16.9], [2.12, 4.21, 16.9], [0.96, 2.18, 17.24], [2.13, 6.65, 17.24], [3.08, 0.41, 17.6], [0.0, 4.88, 17.6], [5.21, 7.58, 17.97], [4.04, 3.11, 17.97], [5.2, 1.08, 18.3], [4.05, 5.55, 18.3], [2.13, 4.44, 19.35], [0.96, 8.9, 19.35], [3.08, 7.01, 19.83], [0.0, 2.54, 19.83], [4.04, 0.65, 20.31], [5.21, 5.12, 20.31], [0.97, 4.01, 21.37], [2.12, 8.47, 21.37], [0.96, 6.44, 21.7], [2.13, 1.98, 21.7], [3.08, 4.67, 22.06], [0.0, 0.21, 22.06], [5.21, 2.91, 22.43], [4.04, 7.37, 22.43], [5.2, 5.34, 22.76], [4.05, 0.87, 22.76], [2.12, 8.72, 23.81], [0.96, 4.23, 23.84], [3.09, 2.34, 24.31], [0.02, 6.77, 24.31], [4.09, 4.9, 24.77], [5.16, 0.43, 24.77], [0.93, 8.31, 25.8], [2.16, 3.81, 25.86], [0.87, 1.8, 26.07], [2.18, 6.29, 26.18], [3.06, -0.03, 26.54], [0.09, 4.41, 26.68], [5.12, 7.12, 26.77], [4.18, 2.74, 26.88], [5.16, 0.61, 27.25], [4.12, 5.1, 27.18], [2.15, 4.75, 28.34], [0.8, 8.0, 28.18], [5.16, 1.22, 29.5], [0.71, 2.05, 41.41], [3.79, 2.05, 41.0], [2.74, 3.54, 38.44], [1.72, 0.55, 38.86], [0.68, 2.04, 35.86], [3.77, 2.04, 35.86], [2.23, 3.21, 33.43], [2.1, 0.32, 32.11], [2.03, 1.79, 28.92], [3.81, 2.34, 31.23], [2.76, 8.01, 41.41], [-0.32, 8.01, 41.0], [4.8, 0.56, 38.44], [3.77, 6.51, 38.86], [2.74, 7.99, 35.86], [-0.35, 7.99, 35.86], [5.06, 0.3, 32.92], [3.91, 5.87, 32.58], [3.53, 7.36, 29.52], [0.44, 8.15, 30.54], [4.82, 5.03, 41.41], [1.74, 5.03, 41.0], [0.69, 6.52, 38.44], [-0.34, 3.53, 38.86], [4.79, 5.01, 35.86], [1.71, 5.01, 35.86], [0.84, 6.52, 33.09], [5.32, 3.59, 33.01], [5.44, 4.56, 29.78], [2.4, 4.53, 30.82]], "largest_force_eV_per_A": 0.049}, "notes_on_the_results": {"warnings": ["Alone, the slab of FeGa₃ has states deep in its gap, as a face that isn't fully reconstructed does. Its bare levels, the dipole and the work may therefore be far from a real surface's, and so may the line-up where the crystals hardly bond.", "The joined cell has rearranged, moving an atom of Ga in FeGa₃ by 1.6 Å and an atom of La in LaZn by 2.0 Å, and another search could end elsewhere.", "Alone, the slab of FeGa₃ has rearranged, moving an atom of Ga by 3.0 Å. Its bare levels are that slab's, and the work is measured against it.", "In the joined cell, through much of the slab of LaZn, some distances between neighbours have changed by about 0.5 Å beyond any strain, so it may no longer have the structure that is named."]}, "run_times": ["structure search with the learned potential PET-MAD and D3 (110 atoms): 266 s on 16 vCPUs (Intel Xeon).", "r²SCAN+rVV10 potentials and edges of a bulk crystal in our DFT code (16 atoms): 7 s on 16 vCPUs (AMD EPYC).", "HSE06 band edges of a bulk crystal in our DFT code (16 atoms): 9 s on 60 vCPUs (AMD EPYC).", "r²SCAN+rVV10 relaxation of a slab in our DFT code, 7 runs (30 to 110 atoms): 75 to 1,249 s each on 16 vCPUs (Intel Xeon).", "r²SCAN+rVV10 single point of a slab in our DFT code, 7 runs (30 to 110 atoms): 58 to 662 s each on 16 vCPUs (Intel Xeon)."]}